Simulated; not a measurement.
{"series": "Local modes of Be_Ga–v_Sb in zinc-blende GaSb, by charge", "what_changes": "the charge", "about": "These values are gathered from the members' own records, and the series may have further members that aren't given here. A pair of members is compared in the methods that have both. The methods disagree on it if two put it in opposite orders, each by more than any stated margin, and it's otherwise too close to tell if one is within that margin. Signs are counted likewise. A percentage is null where the mean size is within the margin. Agreement between methods doesn't show that they're right.", "quantities": [{"quantity": "the harmonic wavenumber of the highest local vibrational mode of the defect's light atoms and their neighbours, in cm⁻¹", "methods_and_checks": ["Plane-wave PAW DFT in VASP, by finite displacements, in cells of 64 to 224 sites. Each method relaxes the defect itself, on one fixed lattice. A mode counts as local only outside the host's phonon bands, so a defect with none may still vibrate faster than one whose mode lies in a gap between them. Another method's value is for the mode that is highest in r²SCAN, though it may not be that method's own highest. It's r²SCAN's value times their ratio, which may be from a smaller cell or fewer k-points. A small v is a vacancy. For modes of heavier atoms, r²SCAN passed a check against 45 measured lines in semiconductors, with none in an oxide. It found no mode for one. Its harmonic values of the rest were 2.0% off on average and 9% at worst, and its changes between defects in one host were 8% off, with the right sign in 269 of the 270 that were over 3%. HSE06 was about 2% off, and PBEsol and RPBE 3 to 4% too low."], "members": [{"member": "0", "note": "In r²SCAN it lies 121% above the host's phonon bands. The light atom with the largest share is Be (96%), which is nearest to Sb at 2.42 Å and Sb at 2.42 Å.", "r²SCAN": 513.0, "HSE06": 523.0, "PBEsol": 509.0, "RPBE": 530.0}, {"member": "+2", "note": "In r²SCAN it lies 123% above the host's phonon bands. The light atom with the largest share is Be (95%), which is nearest to Sb at 2.41 Å and Sb at 2.41 Å.", "r²SCAN": 518.0, "HSE06": 526.0, "PBEsol": 514.0, "RPBE": 537.0}], "agreement": {"margin": 10.0, "all methods": {"on_each_member's_sign": {"agree": 2, "disagree": 0}, "on_each_pair's_order": {"agree": 0, "disagree": 0, "too_close_to_tell": 1}}, "HSE06 against r²SCAN": {"on_each_member's_sign": {"agree": 2, "disagree": 0}, "on_each_pair's_order": {"agree": 0, "disagree": 0, "too_close_to_tell": 1}, "mean_difference": 9.0, "mean_absolute_difference_as_percent_of_the_mean_size": 1.7, "mean_absolute_difference_in_changes_between_members_as_percent_of_their_mean_size": null}, "PBEsol against r²SCAN": {"on_each_member's_sign": {"agree": 2, "disagree": 0}, "on_each_pair's_order": {"agree": 0, "disagree": 0, "too_close_to_tell": 1}, "mean_difference": -4.0, "mean_absolute_difference_as_percent_of_the_mean_size": 0.8, "mean_absolute_difference_in_changes_between_members_as_percent_of_their_mean_size": null}, "RPBE against r²SCAN": {"on_each_member's_sign": {"agree": 2, "disagree": 0}, "on_each_pair's_order": {"agree": 0, "disagree": 0, "too_close_to_tell": 1}, "mean_difference": 18.0, "mean_absolute_difference_as_percent_of_the_mean_size": 3.5, "mean_absolute_difference_in_changes_between_members_as_percent_of_their_mean_size": null}}}]}